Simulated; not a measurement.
{"formula": "AuAl5Te8", "space_group": "P-42m", "property": "orbital make-up of the electronic states", "method": {"name": "r²SCAN+rVV10, with Löwdin's projections of the states", "program": "our DFT code", "known_error": "In our tests on 61 crystals, our DFT code and VASP agreed within 0.05 eV on a centre and 1 point on a share nine times in ten, but another choice of orbitals often changes a share by 10 to 60% of itself, and typically moves a centre by 0.1 eV, or by 0.3 for an early metal's d and 0.7 for a metal's p."}, "notes": ["Our DFT code projects the states on free atoms' orbitals, made orthogonal by Löwdin's method, and our own script averages over energy, so counts and shares are approximate.", "A shell's centre is the mean energy of the middle 80% of its filled states, over all its element's atoms, and its marks are the means around their 10% and 90% points. Its count includes its share of the bonds, so a formally empty shell has one too.", "Energies are from the valence-band top, and states are counted down to −12 eV, or −17 for Al 3p, Te 5s and Te 5p. A shell may have gaps between its marks, so its centre is a mean and needn't be a level. Weight in a distant band can pull a mark far out, and the centre too.", "The shares of the highest filled and the lowest empty state are means over any states that are degenerate with them. Those within 0.3 eV can differ, since a flatter band nearby can outweigh that state.", "These states are calculated without spin–orbit coupling, which would split Au 5d and Te 5p.", "The remaining notes are on the crystal's structure and ground state.", "Without spin–orbit coupling, a narrow gap in r²SCAN+rVV10 of a compound of Sb, Te, Hg or Tl can be too wide as well as too narrow."], "caution": "Some of these results are doubtful; see the notes after them.", "structure": {"cell": {"a": 5.936, "c": 12.207}, "sites": [["Au", "1a", 0, 0, 0], ["Al", "1b", 0.5, 0.5, 0.5], ["Al", "4m", 0, 0.5, 0.2493], ["Te", "4n", 0.2324, 0.2324, 0.3861], ["Te", "4n", 0.2703, 0.2703, 0.8759]], "relaxed_in": "r²SCAN+rVV10", "starting_structure": "a guess, made by putting other elements into a structure that a learned potential had relaxed, and scaling its cell"}, "values": {"filled_shells": {"Au 5d": {"electrons_per_atom": 9.8, "centre_eV": -3.6, "lower_mark_eV": -4.7, "upper_mark_eV": -1.4}, "Al 3p": {"electrons_per_atom": 1.8, "centre_eV": null, "lower_mark_eV": null, "upper_mark_eV": -2.1}, "Te 5s": {"electrons_per_atom": 1.7, "centre_eV": -11.67, "lower_mark_eV": -12.5, "upper_mark_eV": -7.2}, "Te 5p": {"electrons_per_atom": 4.4, "centre_eV": -3.18, "lower_mark_eV": -5.8, "upper_mark_eV": -1.1}}, "shares_within_0.3_eV_of_the_valence_band_top_percent": {"Te 5p": 78, "Au 5d": 13, "Al 3p": 4, "Te 5s": 1, "the rest": 4}, "shares_within_0.3_eV_of_the_conduction_band_bottom_percent": {"Al 3p": 26, "Te 5p": 25, "Te 5s": 7, "Au 5d": 1, "the rest": 42}, "shares_of_the_highest_filled_state_percent": {"Te 5p": 81, "Au 5d": 13, "Al 3p": 1, "Te 5s": 1, "the rest": 5}, "shares_of_the_lowest_empty_state_percent": {"Te 5p": 30, "Te 5s": 6, "Al 3p": 5, "Au 5d": 1, "the rest": 59}}, "ground_state": {"method": "r²SCAN+rVV10", "program": "our DFT code", "energy_above_hull_meV_per_atom": 17, "magnetic_order": "none"}, "notes_on_the_results": {"notes": ["Part of Al 3p lies far down, among the s bands, which pull its lower mark down to −12.0 eV, and can pull its centre too, which comes out at −5.38 eV, so neither is given as a value.", "The rest of the states lies in shells that aren't named, such as most elements' outer s, or in no orbital, as between the atoms. At the conduction-band bottom it is so large that the named shells are a poor description. Most metals' empty p shells aren't projected on, so their neighbours' counts and shares take in part of that weight."]}, "run_times": {"this_property": ["Our DFT code, r²SCAN+rVV10 single point with density of states (14 atoms, 75 k-points, 500-point k-mesh for the density of states): 49 s on 16 vCPUs (AMD EPYC)."]}}